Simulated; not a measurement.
{"formula": "La8RhPd2", "space_group": "C2/m", "property": "orbital make-up of the electronic states", "method": {"name": "r²SCAN, with Löwdin's projections of the states", "program": "our DFT code", "known_error": "In our tests on 61 crystals, our DFT code and VASP agreed within 0.05 eV on a centre and 1 point on a share nine times in ten, but another choice of orbitals often changes a share by 10 to 60% of itself, and typically moves a centre by 0.1 eV, or by 0.3 for an early metal's d and 0.7 for a metal's p."}, "notes": ["Our DFT code projects the states on free atoms' orbitals, made orthogonal by Löwdin's method, and our own script averages over energy, so counts and shares are approximate.", "The remaining notes are on the crystal's structure and ground state.", "r²SCAN can give a metal moments that are too large, or that the real one lacks, and can choose the wrong order."], "caution": "Some of these results are doubtful; see the notes after them.", "structure": {"cell": {"a": 19.169, "b": 4.015, "c": 9.339, "beta": 94.22}, "sites": [["La", "4i", 0.0946, 0, 0.5351], ["La", "4i", 0.1571, 0, 0.9799], ["La", "4i", 0.2786, 0, 0.6652], ["La", "4i", 0.4907, 0, 0.793], ["Rh", "2a", 0, 0, 0], ["Pd", "4i", 0.3313, 0, 0.2605]], "relaxed_in": "r²SCAN", "starting_structure": "a guess, made by putting other elements into a known structure and scaling its cell"}, "values": {"filled_shells": null, "shares_at_the_fermi_level_percent": null}, "ground_state": {"method": "r²SCAN", "program": "our DFT code", "energy_above_hull_meV_per_atom": 36, "magnetic_order": "ferromagnetic", "kind_of_order_is_decided_in_this_method": false}, "notes_on_the_results": {"notes": ["A run for this analysis departs from the ground state's: a moment differs by 0.29 μB. So one of the two isn't converged, or they are in different states. For that reason its figures, which follow, don't count as the crystal's values. Filled states per atom, of the shells that this analysis covers, with their centre, and in brackets their mean energies around the 10% and the 90% mark: La 5d, 2.2 electrons at −1.33 eV (−3.36 to −0.22); La 4f, 0.1 electrons at −1.56 eV (−3.51 to −0.15); Rh 4d, 8.3 electrons at −2.88 eV (−3.40 to −2.49); Pd 4d, 9.2 electrons at −3.50 eV (−3.76 to −3.19). Energies are from the Fermi level, and states are counted down to −12 eV, or −17 for La 5d. A shell may have gaps between its marks, and a little weight in a distant band can pull either one far out. The d shell of La is wide enough to take in part of its neighbours' states, so its count can be too high. The f shell of La is empty in the free atom, so what is counted in it is mixed in from other states, and depends much on the projection.", "A run for this analysis departs from the ground state's: a moment differs by 0.29 μB. So one of the two isn't converged, or they are in different states. For that reason its figures, which follow, don't count as the crystal's values. States at the Fermi level, per eV and per atom of each element: La 5d 0.958, La 4f 0.099, Rh 4d 0.140 and Pd 4d 0.106. So the states there are 75% La 5d, 8% La 4f, 1% Rh 4d, 2% Pd 4d and 14% in other orbitals. The d shell of La is wide enough to take in part of its neighbours' states, so its share can be too high. The f shell of La is empty in the free atom, so its share depends much on the projection. All the states, of both spins, per eV and atom: 0.930 at the Fermi level. Below it they average 0.961 over 0.3 eV and 0.939 over 1.5 eV, and above it 1.083 and 1.485. Within 1.5 eV of the Fermi level, and averaged over about 0.1 eV, that density is highest (2.08) at the upper end of that range. It is lowest (0.58) at the lower end of that range.", "The remaining notes are on the crystal's structure and ground state.", "The magnetic order is undecided, since the lowest states are too close to rank with confidence."]}, "run_times": {"this_property": ["Our DFT code, r²SCAN single point with density of states, 2 runs (11 atoms, 2,023-point k-mesh for the density of states, spin-polarised): 5.2 min (324 k-points) and 12 min (1,176 k-points) on 16 vCPUs (AMD EPYC)."]}}